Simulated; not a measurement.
{"material": "Pnma GdScO₃(110) on P6₃/mmc WSe₂(0001)", "family": "junctions of semiconductors and insulators", "design": {"substrate": "WSe2", "film": "GdScO3", "fit": 1}, "method": "One abrupt interface between two stoichiometric slabs in vacuum, at 0 K, with the film strained to the substrate. Indices are on the axes of each space group's standard setting. Each crystal was relaxed beforehand in r²SCAN+rVV10 in VASP. The learned potential PET-MAD ranked its faces and endings, and with D3 chose the arrangement, and but for magnetic metals and some other magnets set the film's thinning and inner displacements and each slab's far face, which DFT holds as they are. r²SCAN+rVV10 in our DFT code (PAW, 480 eV, dipole correction) relaxed up to 6 Å on each side of the interface, and the same atoms of each slab alone, for up to three pairs of endings. The values are those of the pair with the highest work of separation less the cost of its two cuts, which is the potential's less what the bare slabs gain in DFT. Band edges are those of the unstrained bulk crystals in HSE06, plus any spin–orbit shift from r²SCAN in VASP, lined up by the atoms' potentials in each slab's middle, and followed to the interface along any field there.", "check_against_measurements": {"summary": "The valence offsets were compared with published measurements on 103 pairs, whatever face was measured, and the conduction offsets on 40, many of them derived from measured gaps. They were 0.91 and 0.93 eV off (root mean square). Half of the valence offsets were within 0.38 eV, but 19 missed by over 1 eV, and the worst by 3.9 eV. Sorted afterwards, those with a face that is said to be made neutral by a partly filled plane, or with a warning of a field, did no better than predicting no change, and those with a gap of over 6 eV were about 1.2 eV off. The work and the dipole are unchecked. About a fifth of the library was added after this comparison: most of its magnets, ordered alloys and semimetals, every crystal of over 24 atoms, and those with Pr, Nd or a noble gas.", "properties": {"valence offset": {"bar": "missed, with a mean error in a change of 0.92 eV, against a bar of 0.35 and 1.76 for predicting no change", "least_change_taken_as_resolved": "0.95 eV"}, "conduction offset": {"bar": "missed, with a mean error in a change of 0.70 eV, against a bar of 0.35 and 1.42 for predicting no change", "least_change_taken_as_resolved": "0.95 eV"}}}, "known_limit": "Where our DFT code holds a lanthanide's 4f shell in the core, it uses pslibrary's PAW files with an added f projector. That projector was set by agreement with VASP, so a repeat in VASP isn't wholly independent.", "warnings": ["The 4f electrons of Gd are held in the core, as for a trivalent atom, by pslibrary's PAW files with an added f projector that was set by agreement with VASP.", "Nothing tests how far the two crystals would react in time, or whether this interface could be grown. Other faces, endings or oxygen contents can give very different values."], "caution": "Some of these results are doubtful; see the notes after them.", "substrate": {"formula": "WSe2", "space_group": "P6_3/mmc", "lattice_lengths_A": [3.299, 3.299, 13.083], "face": "(0001)", "cells_in_the_ending": 1, "outer_planes_before_relaxing": "Se, W at 1.7 Å", "on_the_relaxed_bare_face": "each element's outermost atom lies at a depth of 0.0 Å for Se and 1.7 Å for W", "hse06_gap_eV": 1.42, "r2scan_rvv10_gap_without_spin_orbit_coupling_eV": 1.12, "spin_orbit_coupling_included": true, "bare_ionisation_energy_eV": 5.12, "bare_electron_affinity_eV": 3.7}, "film": {"formula": "GdScO3", "space_group": "Pnma", "lattice_lengths_A": [5.74, 7.91, 5.451], "face": "(110)", "cells_in_the_ending": 1, "outer_planes_before_relaxing": "Gd, O₂ at 0.4 Å, O at 0.9 Å, Sc₂ at 1.5 Å (the cut goes through a plane of GdO₄, and leaves it partly filled, with O₂)", "on_the_relaxed_bare_face": "each element's outermost atom lies at a depth of 0.0 Å for O, 0.0 Å for Gd and 1.1 Å for Sc", "note": "The lattice lengths are the unstrained crystal's, and the bare levels the strained film's.", "hse06_gap_eV": 6.28, "r2scan_rvv10_gap_without_spin_orbit_coupling_eV": 5.03, "spin_orbit_coupling_included": true, "bare_ionisation_energy_eV": 6.09, "bare_electron_affinity_eV": -0.19}, "fit": "1 cell of GdScO₃(110) on 6 of WSe₂(0001), with [001] along [1-100], in 56.6 Å² and 152 atoms; the film is strained by +4.8% and +1.3% in the plane and −1.6% along its normal", "values": {"valence_offset_eV": -1.17, "conduction_offset_eV": 3.69, "work_of_separation_J_per_m2": 0.4, "shortest_distance_across_A": 3.09, "interface_dipole_eV": -0.21, "alignment": "straddling (type I), with the lower conduction edge in WSe₂ and the higher valence edge in WSe₂"}, "standard_errors": {}, "definitions": {"valence_offset_eV": "The film's valence edge less the substrate's.", "conduction_offset_eV": "The film's conduction edge less the substrate's.", "work_of_separation_J_per_m2": "The energy to part the interface into two relaxed slabs, with the film still strained.", "shortest_distance_across_A": "The shortest distance between an atom of the substrate and one of the film.", "interface_dipole_eV": "How far joining raises the film's levels against the substrate's, from where a common vacuum level puts them."}, "search": ["the learned potential PET-MAD, with D3's dispersion, relaxed 32 placings of 2 pairs of endings, and has a work of separation of 0.50 J/m² for this one", "WSe₂ ends, before relaxing and in one cell of its face, in Se, W at 1.7 Å", "GdScO₃ ends, before relaxing and in one cell of its face, in Gd, O₂ at 0.4 Å, O at 0.9 Å, Sc₂ at 1.5 Å (the cut goes through a plane of GdO₄, and leaves it partly filled, with O₂)", "the potential has no spin, and was given Y in place of Gd"], "other_endings": ["in the same DFT with GdScO₃ ending in O₂, GdO at 0.7 Å, Sc₂ at 1.4 Å, GdO at 2.1 Å (the cut goes through a plane of GdO₃, and leaves it partly filled, with O₂), which ranks 0.09 J/m² behind: valence offset −2.35 eV, conduction offset +2.51 eV, dipole +0.05 eV and work of separation 0.41 J/m², with a bare ionisation energy of 7.52 eV for GdScO₃ and O–Se nearest across (its joined cell's furthest atom, of O, moved 0.60 Å; less sure, for a rearranged bare slab)"], "bonding": "shortest distance across 3.09 Å (Gd–Se, the film's atom first); contacts within 1.17 times their covalent radii and 0.7 Å of both atoms' shortest: Gd–Se 5.3 per nm² at 3.09–3.34 Å", "structure": {"cell_A": [[0.0, 5.715, 0.0], [-9.898, 0.0, 0.0], [0.0, 0.0, 57.6]], "symbols": "Se W Se Se W Se Se W Se Se W Se Se W Se Se W Se Se W Se Se W Se Se W Se Se W Se Se W Se Se W Se Se W Se Se W Se Se W Se Se W Se Se W Se Se W Se Se W Se Se W Se Se W Se Se W Se Se W Se Se W Se Gd O O O Sc Sc O Gd O O O O Gd O Sc Sc O Gd O O O O Gd O Sc Sc O Gd O O O O Gd O Sc Sc O Gd O O O O Gd O Sc Sc O Gd O O O O Gd O Sc Sc O Gd O O O O Gd O Sc Sc O Gd O O O O Gd O Sc Sc O O O Gd", "substrate_atoms": 72, "positions_from_the_learned_potential_A": [[-4.94, 0.95, 7.12], [-6.59, 1.9, 8.78], [-4.95, 0.95, 10.44], [-6.6, 1.9, 13.76], [-4.95, 0.95, 15.42], [-6.6, 1.9, 17.09], [-4.95, 0.95, 20.3], [-6.6, 1.9, 21.96], [-4.95, 0.95, 23.63], [-4.97, 2.86, 26.84], [-3.32, 1.92, 28.49], [-4.95, 2.86, 30.18], [-6.59, 3.8, 7.12], [-8.24, 4.76, 8.78], [-6.59, 3.8, 10.44], [-8.25, 4.76, 13.76], [-6.6, 3.81, 15.42], [-8.25, 4.76, 17.09], [-6.6, 3.81, 20.3], [-8.25, 4.76, 21.96], [-6.6, 3.81, 23.63], [-6.62, 0.01, 26.85], [-4.98, 4.75, 28.5], [-6.61, 5.71, 30.19], [-1.64, 0.95, 7.12], [-3.3, 1.9, 8.78], [-1.65, 0.95, 10.44], [-3.3, 1.9, 13.76], [-1.65, 0.95, 15.42], [-3.3, 1.9, 17.09], [-1.65, 0.95, 20.3], [-3.3, 1.9, 21.96], [-1.65, 0.95, 23.63], [-1.65, 2.86, 26.84], [-0.0, 1.92, 28.51], [-1.67, 2.86, 30.15], [-3.29, 3.8, 7.12], [-4.95, 4.76, 8.78], [-3.3, 3.8, 10.44], [-4.95, 4.76, 13.76], [-3.3, 3.81, 15.42], [-4.95, 4.76, 17.09], [-3.3, 3.81, 20.3], [-4.95, 4.76, 21.96], [-3.3, 3.81, 23.63], [-3.32, 0.0, 26.84], [-1.65, 4.76, 28.48], [-3.32, 0.0, 30.11], [-8.24, 0.95, 7.12], [-9.89, 1.9, 8.78], [-8.24, 0.95, 10.44], [-0.0, 1.9, 13.76], [-8.25, 0.95, 15.42], [-0.0, 1.9, 17.09], [-8.25, 0.95, 20.3], [-0.0, 1.9, 21.96], [-8.25, 0.95, 23.63], [-8.25, 2.86, 26.86], [-6.61, 1.91, 28.52], [-8.25, 2.86, 30.18], [-9.89, 3.8, 7.12], [-1.65, 4.76, 8.78], [-9.89, 3.8, 10.44], [-1.65, 4.76, 13.76], [-0.0, 3.81, 15.42], [-1.65, 4.76, 17.09], [-0.0, 3.81, 20.3], [-1.65, 4.76, 21.96], [-0.0, 3.81, 23.63], [-9.89, 0.01, 26.85], [-8.25, 4.76, 28.52], [-0.01, 0.01, 30.16], [-2.99, 1.96, 50.48], [-4.91, 0.91, 50.48], [-3.18, 4.06, 50.35], [-0.84, 2.63, 50.03], [-1.37, 4.46, 49.39], [-6.31, 1.73, 49.39], [-2.52, 0.64, 48.85], [-4.44, 4.94, 48.73], [-9.58, 5.38, 48.66], [-7.84, 2.74, 48.37], [-6.53, 0.13, 48.28], [-4.91, 2.64, 48.25], [-9.89, 1.76, 48.19], [-2.11, 3.6, 47.75], [-3.15, 1.84, 47.14], [-8.08, 4.61, 47.42], [-4.22, 0.14, 46.68], [-6.38, 1.75, 46.35], [-1.33, 1.12, 46.38], [-9.53, 3.6, 46.17], [-8.35, 0.68, 46.12], [-6.67, 3.96, 45.9], [-1.61, 4.66, 45.86], [-3.78, 2.94, 45.55], [-4.84, 4.69, 45.03], [-9.79, 1.83, 45.03], [-5.92, 0.71, 44.45], [-7.99, 4.75, 44.14], [-3.01, 5.43, 44.15], [-1.37, 2.91, 43.91], [-0.12, 0.08, 43.86], [-8.35, 2.55, 43.64], [-3.39, 1.92, 43.64], [-5.47, 3.59, 43.34], [-6.55, 1.83, 42.75], [-1.6, 4.69, 42.75], [-7.64, 0.07, 42.16], [-9.71, 1.75, 41.86], [-4.75, 1.12, 41.86], [-3.08, 3.58, 41.64], [-1.83, 0.76, 41.59], [-0.19, 3.95, 41.35], [-5.11, 4.62, 41.36], [-7.17, 2.96, 41.05], [-8.26, 4.69, 40.46], [-3.31, 1.83, 40.46], [-9.34, 0.71, 39.88], [-1.51, 4.75, 39.57], [-6.42, 5.43, 39.58], [-4.78, 2.91, 39.34], [-3.54, 0.08, 39.29], [-1.87, 2.55, 39.07], [-6.81, 1.92, 39.07], [-8.88, 3.59, 38.77], [-0.07, 1.83, 38.18], [-5.01, 4.69, 38.18], [-1.1, 0.07, 37.67], [-3.3, 1.8, 37.36], [-8.13, 1.11, 37.32], [-6.45, 3.53, 37.12], [-5.27, 0.72, 37.04], [-3.56, 3.98, 36.85], [-8.43, 4.62, 36.84], [-0.68, 3.0, 36.54], [-1.75, 4.7, 36.04], [-6.72, 1.75, 35.78], [-2.79, 0.75, 35.49], [-4.91, 4.61, 35.04], [-9.84, 5.48, 35.02], [-8.25, 2.98, 34.93], [-6.96, 5.59, 34.85], [-5.22, 2.51, 34.57], [-0.47, 2.08, 34.49], [-2.41, 3.49, 34.36], [-3.53, 1.6, 33.83], [-8.49, 4.58, 33.8], [-4.11, 5.5, 33.23], [-1.71, 1.13, 32.91], [-0.04, 3.7, 32.83], [-1.99, 4.77, 32.66]], "relaxed_positions_A": [[-4.94, 0.95, 7.12], [-6.59, 1.9, 8.78], [-4.95, 0.95, 10.44], [-6.6, 1.9, 13.76], [-4.95, 0.95, 15.42], [-6.6, 1.9, 17.09], [-4.95, 0.95, 20.3], [-6.6, 1.9, 21.96], [-4.95, 0.95, 23.63], [-4.95, 2.87, 26.92], [-3.29, 1.94, 28.58], [-4.94, 2.88, 30.27], [-6.59, 3.8, 7.12], [-8.24, 4.76, 8.78], [-6.59, 3.8, 10.44], [-8.25, 4.76, 13.76], [-6.6, 3.81, 15.42], [-8.25, 4.76, 17.09], [-6.6, 3.81, 20.3], [-8.25, 4.76, 21.96], [-6.6, 3.81, 23.63], [-6.6, 0.02, 26.94], [-4.95, 4.77, 28.59], [-6.59, 5.73, 30.28], [-1.64, 0.95, 7.12], [-3.3, 1.9, 8.78], [-1.65, 0.95, 10.44], [-3.3, 1.9, 13.76], [-1.65, 0.95, 15.42], [-3.3, 1.9, 17.09], [-1.65, 0.95, 20.3], [-3.3, 1.9, 21.96], [-1.65, 0.95, 23.63], [-1.63, 2.88, 26.92], [0.01, 1.94, 28.6], [-1.65, 2.87, 30.25], [-3.29, 3.8, 7.12], [-4.95, 4.76, 8.78], [-3.3, 3.8, 10.44], [-4.95, 4.76, 13.76], [-3.3, 3.81, 15.42], [-4.95, 4.76, 17.09], [-3.3, 3.81, 20.3], [-4.95, 4.76, 21.96], [-3.3, 3.81, 23.63], [-3.3, 0.02, 26.92], [-1.64, 4.78, 28.58], [-3.31, 0.03, 30.21], [-8.24, 0.95, 7.12], [-9.89, 1.9, 8.78], [-8.24, 0.95, 10.44], [0.0, 1.9, 13.76], [-8.25, 0.95, 15.42], [0.0, 1.9, 17.09], [-8.25, 0.95, 20.3], [0.0, 1.9, 21.96], [-8.25, 0.95, 23.63], [-8.24, 2.87, 26.94], [-6.59, 1.92, 28.6], [-8.23, 2.87, 30.28], [-9.89, 3.8, 7.12], [-1.65, 4.76, 8.78], [-9.89, 3.8, 10.44], [-1.65, 4.76, 13.76], [0.0, 3.81, 15.42], [-1.65, 4.76, 17.09], [0.0, 3.81, 20.3], [-1.65, 4.76, 21.96], [0.0, 3.81, 23.63], [-9.88, 0.03, 26.94], [-8.24, 4.77, 28.61], [0.02, 0.03, 30.26], [-2.99, 1.94, 50.58], [-4.91, 0.89, 50.58], [-3.19, 4.04, 50.45], [-0.84, 2.61, 50.13], [-1.38, 4.44, 49.49], [-6.32, 1.7, 49.49], [-2.53, 0.61, 48.95], [-4.44, 4.92, 48.83], [-9.59, 5.35, 48.76], [-7.84, 2.71, 48.47], [-6.53, 0.11, 48.38], [-4.91, 2.61, 48.35], [-9.9, 1.73, 48.29], [-2.12, 3.58, 47.85], [-3.15, 1.81, 47.25], [-8.09, 4.59, 47.52], [-4.22, 0.11, 46.78], [-6.39, 1.73, 46.45], [-1.33, 1.1, 46.48], [-9.54, 3.57, 46.27], [-8.36, 0.65, 46.22], [-6.67, 3.93, 46.0], [-1.62, 4.63, 45.96], [-3.79, 2.92, 45.65], [-4.85, 4.67, 45.13], [-9.8, 1.81, 45.13], [-5.93, 0.69, 44.55], [-8.0, 4.73, 44.24], [-3.01, 5.41, 44.25], [-1.37, 2.88, 44.01], [-0.13, 0.06, 43.96], [-8.36, 2.52, 43.74], [-3.4, 1.89, 43.74], [-5.47, 3.57, 43.44], [-6.55, 1.81, 42.85], [-1.61, 4.67, 42.85], [-7.64, 0.05, 42.26], [-9.71, 1.73, 41.96], [-4.75, 1.09, 41.96], [-3.09, 3.55, 41.74], [-1.84, 0.73, 41.69], [-0.2, 3.93, 41.45], [-5.11, 4.6, 41.46], [-7.18, 2.94, 41.15], [-8.26, 4.67, 40.56], [-3.31, 1.81, 40.56], [-9.34, 0.69, 39.98], [-1.52, 4.73, 39.67], [-6.43, 5.41, 39.68], [-4.79, 2.88, 39.44], [-3.54, 0.06, 39.39], [-1.87, 2.52, 39.17], [-6.81, 1.89, 39.17], [-8.89, 3.57, 38.87], [-0.07, 1.81, 38.28], [-5.02, 4.67, 38.28], [-1.12, 0.09, 37.72], [-3.29, 1.75, 37.45], [-8.17, 1.1, 37.37], [-6.44, 3.5, 37.18], [-5.29, 0.67, 37.09], [-3.55, 3.98, 36.97], [-8.45, 4.58, 36.92], [-0.68, 3.01, 36.64], [-1.77, 4.68, 36.14], [-6.74, 1.74, 35.87], [-2.79, 0.71, 35.51], [-4.92, 4.62, 35.14], [-9.95, 5.43, 34.95], [-8.27, 2.98, 35.02], [-7.02, 5.58, 34.92], [-5.24, 2.49, 34.64], [-0.48, 2.04, 34.58], [-2.42, 3.47, 34.47], [-3.56, 1.6, 33.89], [-8.48, 4.55, 33.88], [-4.12, 5.5, 33.27], [-1.77, 1.22, 32.9], [0.03, 3.65, 32.81], [-1.92, 4.8, 32.8]], "largest_force_eV_per_A": 0.031}, "notes_on_the_results": {"warnings": ["In the slab of GdScO₃, the elements' potentials have shifted from the bulk's by amounts that differ by 0.34 eV, and their mean places its edges.", "GdScO₃'s bare levels, and so the dipole, are those of its partly filled plane, and may be far from a real surface's. So may the line-up, where the crystals hardly bond.", "The joined cell has rearranged, moving an atom of W in WSe₂ by 1.9 Å, and another search could end elsewhere.", "Alone, the slab of WSe₂ has rearranged, moving an atom of Se by 1.9 Å, much as in the joined cell. Its bare levels are that slab's, and the work is measured against it."]}, "run_times": ["structure search with the learned potential PET-MAD and D3 (152 atoms): 194 s on 16 vCPUs (AMD EPYC).", "r²SCAN+rVV10 potentials and edges of a bulk crystal in our DFT code (6 atoms): 6 s on 16 vCPUs (AMD EPYC).", "HSE06 band edges of a bulk crystal in our DFT code (6 atoms): 15 s on 16 vCPUs (AMD EPYC).", "r²SCAN+rVV10 potentials and edges of a bulk crystal in our DFT code (20 atoms): 10 s on 16 vCPUs (AMD EPYC).", "HSE06 band edges of a bulk crystal in our DFT code (20 atoms): 62 s on 60 vCPUs (AMD EPYC).", "r²SCAN+rVV10 relaxation of a slab in our DFT code, 5 runs (80 to 152 atoms): 199 to 4,229 s each on 16 vCPUs (AMD EPYC).", "r²SCAN+rVV10 single point of a slab in our DFT code, 4 runs (80 to 152 atoms): 57 to 1,708 s each on 16 vCPUs (AMD EPYC, Intel Xeon).", "r²SCAN+rVV10 relaxation of a slab in our DFT code (72 atoms): 76 s on 16 vCPUs (AMD EPYC).", "r²SCAN+rVV10 single point of a slab in our DFT code (72 atoms): 42 s on 16 vCPUs (AMD EPYC)."]}